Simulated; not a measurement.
{"material": "Pca2₁ ZrO₂(110) on Pna2₁ BeSiN₂(010)", "family": "junctions of semiconductors and insulators", "design": {"substrate": "BeSiN2", "film": "ZrO2 Pca2_1", "fit": 1}, "method": "One abrupt interface between two stoichiometric slabs in vacuum, at 0 K, with the film strained to the substrate. Indices are on the axes of each space group's standard setting. Each crystal was relaxed beforehand in r²SCAN+rVV10 in VASP. The learned potential PET-MAD ranked its faces and endings, and with D3 chose the arrangement, and but for magnetic metals and some other magnets set the film's thinning and inner displacements and each slab's far face, which DFT holds as they are. r²SCAN+rVV10 in our DFT code (PAW, 480 eV, dipole correction) relaxed up to 6 Å on each side of the interface, and the same atoms of each slab alone, for up to three pairs of endings. The values are those of the pair with the highest work of separation less the cost of its two cuts, which is the potential's less what the bare slabs gain in DFT. Band edges are those of the unstrained bulk crystals in HSE06, plus any spin–orbit shift from r²SCAN in VASP, lined up by the atoms' potentials in each slab's middle, and followed to the interface along any field there.", "check_against_measurements": {"summary": "The valence offsets were compared with published measurements on 103 pairs, whatever face was measured, and the conduction offsets on 40, many of them derived from measured gaps. They were 0.91 and 0.93 eV off (root mean square). Half of the valence offsets were within 0.38 eV, but 19 missed by over 1 eV, and the worst by 3.9 eV. Sorted afterwards, those with a face that is said to be made neutral by a partly filled plane, or with a warning of a field, did no better than predicting no change, and those with a gap of over 6 eV were about 1.2 eV off. The work and the dipole are unchecked. About a fifth of the library was added after this comparison: most of its magnets, ordered alloys and semimetals, every crystal of over 24 atoms, and those with Pr, Nd or a noble gas.", "properties": {"valence offset": {"bar": "missed, with a mean error in a change of 0.92 eV, against a bar of 0.35 and 1.76 for predicting no change", "least_change_taken_as_resolved": "0.95 eV"}, "conduction offset": {"bar": "missed, with a mean error in a change of 0.70 eV, against a bar of 0.35 and 1.42 for predicting no change", "least_change_taken_as_resolved": "0.95 eV"}}}, "warnings": ["Nothing tests how far the two crystals would react in time, or whether this interface could be grown. Other faces, endings or oxygen contents can give very different values."], "caution": "Some of these results are doubtful; see the notes after them.", "substrate": {"formula": "BeSiN2", "space_group": "Pna2_1", "lattice_lengths_A": [4.969, 5.739, 4.672], "face": "(010)", "cells_in_the_ending": 1, "outer_planes_before_relaxing": "BeSiN₂, BeSiN₂ at 1.5 Å, BeSiN₂ at 2.9 Å", "on_the_relaxed_bare_face": "each element's outermost atom lies at a depth of 0.0 Å for N, 0.2 Å for Be and 0.2 Å for Si", "hse06_gap_eV": 6.5, "r2scan_rvv10_gap_without_spin_orbit_coupling_eV": 5.76, "spin_orbit_coupling_included": false, "bare_ionisation_energy_eV": 7.73, "bare_electron_affinity_eV": 1.23}, "film": {"formula": "ZrO2", "space_group": "Pca2_1", "lattice_lengths_A": [5.272, 5.064, 5.085], "face": "(110)", "cells_in_the_ending": 1, "outer_planes_before_relaxing": "O, Zr₂O at 0.6 Å, O₂ at 0.9 Å, ZrO₃ at 2.4 Å", "on_the_relaxed_bare_face": "each element's outermost atom lies at a depth of 0.0 Å for O and 0.9 Å for Zr", "note": "The lattice lengths are the unstrained crystal's, and the bare levels the strained film's.", "hse06_gap_eV": 5.5, "r2scan_rvv10_gap_without_spin_orbit_coupling_eV": 4.39, "spin_orbit_coupling_included": true, "bare_ionisation_energy_eV": 7.12, "bare_electron_affinity_eV": 1.62}, "fit": "2 cells of ZrO₂(110) on 3 of BeSiN₂(010), with [001] along [100], in 69.7 Å² and 264 atoms; the film is strained by −2.3% and −4.1% in the plane and +2.8% along its normal", "values": {"valence_offset_eV": -1.56, "conduction_offset_eV": -2.57, "work_of_separation_J_per_m2": 2.28, "shortest_distance_across_A": 1.63, "interface_dipole_eV": -2.18, "alignment": "staggered (type II), with the lower conduction edge in ZrO₂ and the higher valence edge in BeSiN₂"}, "standard_errors": {"valence_offset_eV": 0.31, "conduction_offset_eV": 0.31, "interface_dipole_eV": 0.35, "shortest_distance_across_A": 0.01}, "definitions": {"valence_offset_eV": "The film's valence edge less the substrate's.", "conduction_offset_eV": "The film's conduction edge less the substrate's.", "work_of_separation_J_per_m2": "The energy to part the interface into two relaxed slabs, with the film still strained.", "shortest_distance_across_A": "The shortest distance between an atom of the substrate and one of the film.", "interface_dipole_eV": "How far joining raises the film's levels against the substrate's, from where a common vacuum level puts them.", "standard_errors": "Rough allowances for tied endings, a field in a slab, charge in r²SCAN's bands or a semimetal's gap on the k-mesh. They aren't statistical, and leave out the method's own error."}, "search": ["the learned potential PET-MAD, with D3's dispersion, relaxed 128 placings of 4 pairs of endings, and has a work of separation of 2.39 J/m² for this one", "BeSiN₂ ends, before relaxing and in one cell of its face, in BeSiN₂, BeSiN₂ at 1.5 Å, BeSiN₂ at 2.9 Å", "ZrO₂ ends, before relaxing and in one cell of its face, in O, Zr₂O at 0.6 Å, O₂ at 0.9 Å, ZrO₃ at 2.4 Å"], "other_endings": ["in the same DFT with BeSiN₂ ending in another arrangement of the same planes, which ranks 0.05 J/m² behind: valence offset −0.95 eV, conduction offset −1.95 eV, dipole −1.48 eV and work of separation 2.28 J/m², with a bare ionisation energy of 7.65 eV for BeSiN₂ and O–Be nearest across (its joined cell's furthest atom, of O, moved 1.27 Å; less sure, for a rearranged joined cell)", "in the same DFT with BeSiN₂ ending in another arrangement of the same planes and ZrO₂ ending in ZrO₃, Zr at 0.4 Å, O at 0.9 Å, O at 1.3 Å, which ranks 0.20 J/m² behind: valence offset −1.06 eV, conduction offset −2.06 eV, dipole −1.49 eV and work of separation 2.17 J/m², with a bare ionisation energy of 7.65 eV for BeSiN₂, a bare ionisation energy of 7.22 eV for ZrO₂ and O–Si nearest across (its joined cell's furthest atom, of O, moved 1.66 Å; less sure, for a rearranged joined cell, a rearranged bare slab and the start of a reaction or of mixing)", "another pair of endings ties with the first, in this ranking or in the potential's alone, so its values could have come first"], "bonding": "shortest distance across 1.63 Å (O–Si, the film's atom first); contacts within 1.17 times their covalent radii and 0.7 Å of both atoms' shortest: O–Si 4.3 per nm² at 1.63–1.71 Å, O–Be 2.9 per nm² at 1.70–1.84 Å, Zr–N 5.7 per nm² at 2.16–2.54 Å, Zr–Be 1.4 per nm² at 2.92 Å", "structure": {"cell_A": [[0.0, 4.969, 0.0], [-14.017, 0.0, 0.0], [0.0, 0.0, 50.4]], "symbols": "N Be Si N N Si Be N N Be Si N N Si Be N N Be Si N N Si Be N N Be Si N N Si Be N N Be Si N N Si Be N N Be Si N N Si Be N N Be Si N N Si Be N N Be Si N N Si Be N N Be Si N N Si Be N N Be Si N N Si Be N N Be Si N N Si Be N N Be Si N N Si Be N N Be Si N N Si Be N N Be Si N N Si Be N N Be Si N N Si Be N N Be Si N N Si Be N N Be Si N N Si Be N N Be Si N N Si Be N O Zr Zr O O O O O O Zr Zr O O Zr Zr O O O O O O Zr Zr O O Zr Zr O O O O O O Zr Zr O O Zr Zr O O O O O O Zr Zr O O Zr Zr O O O O O O Zr Zr O O Zr Zr O O O O O O Zr Zr O O Zr Zr O O O O O O Zr Zr O O Zr Zr O O O O O O Zr Zr O O Zr Zr O O O O O O Zr Zr O O Zr Zr O O O O O O Zr Zr O", "substrate_atoms": 144, "positions_from_the_learned_potential_A": [[-6.36, 2.1, 7.43], [-9.47, 1.94, 7.64], [-7.09, 0.67, 7.68], [-8.73, 0.46, 7.49], [-6.41, 4.57, 8.83], [-9.33, 4.54, 8.84], [-6.99, 2.93, 8.78], [-8.77, 2.9, 8.88], [-8.78, 0.41, 10.28], [-7.01, 0.41, 10.34], [-9.34, 2.06, 10.31], [-6.41, 2.09, 10.32], [-8.75, 2.88, 11.72], [-7.01, 2.91, 11.73], [-9.34, 4.56, 11.73], [-6.44, 4.55, 11.75], [-6.44, 2.06, 13.15], [-9.34, 2.07, 13.16], [-7.01, 0.42, 13.16], [-8.75, 0.39, 13.18], [-6.42, 4.58, 14.58], [-9.34, 4.55, 14.6], [-7.01, 2.89, 14.6], [-8.78, 2.91, 14.62], [-8.78, 0.42, 16.02], [-7.01, 0.41, 16.03], [-9.34, 2.06, 16.03], [-6.42, 2.09, 16.05], [-8.75, 2.88, 17.45], [-7.01, 2.91, 17.47], [-9.34, 4.56, 17.47], [-6.44, 4.55, 17.49], [-6.45, 2.07, 18.88], [-9.35, 2.07, 18.88], [-6.99, 0.43, 18.91], [-8.74, 0.4, 18.91], [-6.42, 4.6, 20.33], [-9.34, 4.54, 20.29], [-7.0, 2.92, 20.34], [-8.77, 2.91, 20.32], [-8.78, 0.41, 21.77], [-6.95, 0.47, 21.85], [-9.34, 2.05, 21.71], [-6.44, 2.15, 21.84], [-8.76, 2.92, 23.11], [-7.01, 3.12, 23.2], [-9.6, 4.35, 22.84], [-6.33, 4.68, 23.27], [-1.68, 2.1, 7.43], [-4.79, 1.94, 7.64], [-2.42, 0.67, 7.68], [-4.05, 0.46, 7.49], [-1.74, 4.57, 8.83], [-4.66, 4.54, 8.84], [-2.32, 2.93, 8.78], [-4.1, 2.9, 8.88], [-4.11, 0.41, 10.28], [-2.34, 0.41, 10.34], [-4.67, 2.06, 10.31], [-1.74, 2.09, 10.32], [-4.08, 2.88, 11.72], [-2.33, 2.91, 11.73], [-4.67, 4.56, 11.73], [-1.77, 4.55, 11.75], [-1.77, 2.06, 13.15], [-4.67, 2.07, 13.16], [-2.33, 0.42, 13.16], [-4.08, 0.39, 13.18], [-1.75, 4.58, 14.58], [-4.67, 4.55, 14.6], [-2.33, 2.89, 14.6], [-4.11, 2.91, 14.62], [-4.11, 0.42, 16.02], [-2.33, 0.41, 16.03], [-4.67, 2.06, 16.03], [-1.75, 2.09, 16.05], [-4.08, 2.88, 17.45], [-2.33, 2.91, 17.47], [-4.67, 4.56, 17.47], [-1.77, 4.55, 17.49], [-1.78, 2.06, 18.88], [-4.66, 2.08, 18.89], [-2.34, 0.42, 18.9], [-4.09, 0.39, 18.9], [-1.75, 4.57, 20.3], [-4.66, 4.55, 20.32], [-2.33, 2.89, 20.34], [-4.13, 2.9, 20.3], [-4.1, 0.45, 21.71], [-2.31, 0.44, 21.79], [-4.69, 2.07, 21.74], [-1.75, 2.1, 21.79], [-4.13, 2.92, 23.06], [-2.44, 3.01, 23.14], [-4.57, 4.5, 23.13], [-1.75, 4.58, 23.15], [-11.03, 2.1, 7.43], [-0.12, 1.94, 7.64], [-11.76, 0.67, 7.68], [-13.4, 0.46, 7.49], [-11.08, 4.57, 8.83], [-14.01, 4.54, 8.84], [-11.67, 2.93, 8.78], [-13.45, 2.9, 8.88], [-13.46, 0.41, 10.28], [-11.68, 0.41, 10.34], [-14.01, 2.06, 10.31], [-11.09, 2.09, 10.32], [-13.42, 2.88, 11.72], [-11.68, 2.91, 11.73], [-14.02, 4.56, 11.73], [-11.12, 4.55, 11.75], [-11.12, 2.06, 13.15], [-14.02, 2.07, 13.16], [-11.68, 0.42, 13.16], [-13.43, 0.39, 13.18], [-11.09, 4.58, 14.58], [-14.01, 4.55, 14.6], [-11.68, 2.89, 14.6], [-13.45, 2.91, 14.62], [-13.45, 0.42, 16.02], [-11.68, 0.41, 16.03], [-14.01, 2.06, 16.03], [-11.09, 2.09, 16.05], [-13.43, 2.88, 17.45], [-11.68, 2.91, 17.47], [-14.02, 4.56, 17.47], [-11.12, 4.55, 17.49], [-11.11, 2.06, 18.87], [-0.0, 2.06, 18.9], [-11.69, 0.42, 18.9], [-13.43, 0.37, 18.91], [-11.08, 4.57, 20.3], [-0.0, 4.5, 20.34], [-11.7, 2.89, 20.32], [-13.46, 2.86, 20.32], [-13.44, 0.36, 21.74], [-11.72, 0.43, 21.8], [-14.01, 1.99, 21.76], [-11.06, 2.11, 21.75], [-13.34, 2.75, 23.1], [-11.67, 2.99, 23.13], [-0.11, 4.21, 23.28], [-11.15, 4.62, 23.22], [-8.15, 3.72, 42.97], [-9.97, 3.31, 42.11], [-6.44, 3.49, 41.97], [-11.86, 2.2, 42.08], [-9.23, 1.48, 41.82], [-11.77, 4.65, 42.01], [-6.83, 2.2, 40.42], [-9.46, 3.98, 40.36], [-6.88, 4.69, 40.34], [-12.1, 0.95, 40.37], [-8.55, 0.98, 40.03], [-10.45, 1.58, 39.42], [-11.82, 4.09, 39.15], [-6.68, 3.44, 38.49], [-10.13, 3.42, 38.33], [-8.35, 2.18, 38.23], [-12.74, 1.59, 38.18], [-8.45, 4.69, 38.15], [-10.44, 2.2, 36.67], [-13.17, 4.07, 36.64], [-10.55, 4.66, 36.57], [-8.79, 0.94, 36.46], [-12.18, 0.97, 36.32], [-7.06, 1.63, 35.73], [-8.47, 4.11, 35.34], [-10.35, 3.45, 34.75], [-6.74, 3.43, 34.61], [-11.99, 2.18, 34.5], [-9.37, 1.59, 34.43], [-12.1, 4.69, 34.4], [-7.08, 2.2, 32.91], [-9.81, 4.07, 32.89], [-7.19, 4.66, 32.82], [-12.43, 0.94, 32.71], [-8.82, 0.97, 32.56], [-10.7, 1.63, 31.97], [-12.12, 4.11, 31.59], [-6.99, 3.45, 31.0], [-10.39, 3.43, 30.86], [-8.62, 2.18, 30.74], [-13.01, 1.59, 30.67], [-8.73, 4.69, 30.65], [-10.63, 2.24, 29.09], [-6.42, 4.06, 29.11], [-10.88, 4.71, 29.12], [-9.03, 0.97, 29.08], [-12.51, 0.98, 28.81], [-7.34, 1.65, 28.27], [-8.75, 4.23, 28.03], [-10.61, 3.63, 27.28], [-7.15, 3.44, 27.09], [-12.03, 2.14, 27.04], [-9.05, 2.45, 26.47], [-12.45, 4.65, 27.0], [-6.9, 2.4, 24.73], [-10.32, 0.09, 25.83], [-7.62, 0.01, 25.69], [-12.3, 0.78, 25.22], [-9.02, 1.38, 24.9], [-11.02, 2.25, 24.5], [-1.14, 3.72, 42.97], [-2.96, 3.31, 42.11], [-13.45, 3.49, 41.97], [-4.85, 2.2, 42.08], [-2.22, 1.48, 41.82], [-4.76, 4.65, 42.01], [-13.83, 2.2, 40.42], [-2.45, 3.98, 40.36], [-13.89, 4.69, 40.34], [-5.09, 0.95, 40.37], [-1.55, 0.98, 40.03], [-3.44, 1.58, 39.42], [-4.82, 4.09, 39.15], [-13.69, 3.44, 38.49], [-3.12, 3.42, 38.33], [-1.34, 2.18, 38.23], [-5.73, 1.59, 38.18], [-1.44, 4.69, 38.15], [-3.43, 2.2, 36.67], [-6.16, 4.07, 36.64], [-3.54, 4.66, 36.57], [-1.78, 0.94, 36.46], [-5.18, 0.97, 36.32], [-0.05, 1.63, 35.73], [-1.47, 4.11, 35.34], [-3.34, 3.45, 34.75], [-13.75, 3.43, 34.61], [-4.98, 2.18, 34.5], [-2.36, 1.59, 34.43], [-5.09, 4.69, 34.4], [-0.07, 2.2, 32.91], [-2.8, 4.07, 32.89], [-0.18, 4.66, 32.82], [-5.42, 0.94, 32.71], [-1.81, 0.97, 32.56], [-3.69, 1.63, 31.97], [-5.11, 4.11, 31.59], [-14.0, 3.45, 31.0], [-3.38, 3.43, 30.86], [-1.61, 2.18, 30.74], [-6.0, 1.59, 30.67], [-1.73, 4.69, 30.65], [-3.72, 2.16, 29.15], [-13.7, 4.22, 29.11], [-3.71, 4.59, 28.98], [-1.98, 0.9, 28.9], [-5.47, 0.91, 28.78], [-0.33, 1.81, 28.31], [-1.79, 4.26, 27.05], [-3.66, 3.28, 27.3], [-13.98, 3.28, 26.88], [-5.34, 2.1, 26.92], [-2.66, 1.59, 27.0], [-5.36, 4.57, 26.88], [-0.06, 1.71, 25.69], [-2.17, 2.43, 24.63], [-13.9, 4.43, 24.92], [-5.72, 0.73, 25.16], [-1.81, 0.56, 25.12], [-3.91, 0.09, 24.68]], "relaxed_positions_A": [[-6.36, 2.1, 7.43], [-9.47, 1.94, 7.64], [-7.09, 0.67, 7.68], [-8.73, 0.46, 7.49], [-6.41, 4.57, 8.83], [-9.33, 4.54, 8.84], [-6.99, 2.93, 8.78], [-8.77, 2.9, 8.88], [-8.78, 0.41, 10.28], [-7.01, 0.41, 10.34], [-9.34, 2.06, 10.31], [-6.41, 2.09, 10.32], [-8.75, 2.88, 11.72], [-7.01, 2.91, 11.73], [-9.34, 4.56, 11.73], [-6.44, 4.55, 11.75], [-6.44, 2.06, 13.15], [-9.34, 2.07, 13.16], [-7.01, 0.42, 13.16], [-8.75, 0.39, 13.18], [-6.42, 4.58, 14.58], [-9.34, 4.55, 14.6], [-7.01, 2.89, 14.6], [-8.78, 2.91, 14.62], [-8.78, 0.42, 16.02], [-7.01, 0.41, 16.03], [-9.34, 2.06, 16.03], [-6.42, 2.09, 16.05], [-8.75, 2.88, 17.45], [-7.01, 2.91, 17.47], [-9.34, 4.56, 17.47], [-6.44, 4.55, 17.49], [-6.44, 2.07, 18.9], [-9.35, 2.07, 18.88], [-6.99, 0.43, 18.91], [-8.74, 0.4, 18.92], [-6.42, 4.6, 20.35], [-9.34, 4.54, 20.3], [-7.0, 2.92, 20.35], [-8.76, 2.91, 20.33], [-8.78, 0.4, 21.79], [-6.95, 0.47, 21.85], [-9.34, 2.05, 21.72], [-6.45, 2.15, 21.86], [-8.76, 2.92, 23.14], [-7.01, 3.12, 23.22], [-9.6, 4.36, 22.87], [-6.33, 4.68, 23.3], [-1.68, 2.1, 7.43], [-4.79, 1.94, 7.64], [-2.42, 0.67, 7.68], [-4.05, 0.46, 7.49], [-1.74, 4.57, 8.83], [-4.66, 4.54, 8.84], [-2.32, 2.93, 8.78], [-4.1, 2.9, 8.88], [-4.11, 0.41, 10.28], [-2.34, 0.41, 10.34], [-4.67, 2.06, 10.31], [-1.74, 2.09, 10.32], [-4.08, 2.88, 11.72], [-2.33, 2.91, 11.73], [-4.67, 4.56, 11.73], [-1.77, 4.55, 11.75], [-1.77, 2.06, 13.15], [-4.67, 2.07, 13.16], [-2.33, 0.42, 13.16], [-4.08, 0.39, 13.18], [-1.75, 4.58, 14.58], [-4.67, 4.55, 14.6], [-2.33, 2.89, 14.6], [-4.11, 2.91, 14.62], [-4.11, 0.42, 16.02], [-2.33, 0.41, 16.03], [-4.67, 2.06, 16.03], [-1.75, 2.09, 16.05], [-4.08, 2.88, 17.45], [-2.33, 2.91, 17.47], [-4.67, 4.56, 17.47], [-1.77, 4.55, 17.49], [-1.77, 2.06, 18.88], [-4.66, 2.08, 18.89], [-2.33, 0.42, 18.9], [-4.09, 0.4, 18.91], [-1.75, 4.57, 20.31], [-4.66, 4.55, 20.33], [-2.34, 2.89, 20.34], [-4.13, 2.9, 20.32], [-4.1, 0.44, 21.73], [-2.32, 0.45, 21.79], [-4.68, 2.08, 21.75], [-1.75, 2.1, 21.81], [-4.14, 2.92, 23.09], [-2.43, 3.01, 23.16], [-4.58, 4.49, 23.12], [-1.76, 4.59, 23.17], [-11.03, 2.1, 7.43], [-0.12, 1.94, 7.64], [-11.76, 0.67, 7.68], [-13.4, 0.46, 7.49], [-11.08, 4.57, 8.83], [-14.01, 4.54, 8.84], [-11.67, 2.93, 8.78], [-13.45, 2.9, 8.88], [-13.46, 0.41, 10.28], [-11.68, 0.41, 10.34], [-14.01, 2.06, 10.31], [-11.09, 2.09, 10.32], [-13.42, 2.88, 11.72], [-11.68, 2.91, 11.73], [-14.02, 4.56, 11.73], [-11.12, 4.55, 11.75], [-11.12, 2.06, 13.15], [-14.02, 2.07, 13.16], [-11.68, 0.42, 13.16], [-13.43, 0.39, 13.18], [-11.09, 4.58, 14.58], [-14.01, 4.55, 14.6], [-11.68, 2.89, 14.6], [-13.45, 2.91, 14.62], [-13.45, 0.42, 16.02], [-11.68, 0.41, 16.03], [-14.01, 2.06, 16.03], [-11.09, 2.09, 16.05], [-13.43, 2.88, 17.45], [-11.68, 2.91, 17.47], [-14.02, 4.56, 17.47], [-11.12, 4.55, 17.49], [-11.11, 2.06, 18.88], [-0.01, 2.05, 18.9], [-11.69, 0.42, 18.9], [-13.43, 0.37, 18.93], [-11.08, 4.58, 20.32], [-0.0, 4.5, 20.35], [-11.7, 2.89, 20.33], [-13.46, 2.86, 20.33], [-13.45, 0.35, 21.77], [-11.72, 0.43, 21.81], [-14.02, 1.99, 21.77], [-11.06, 2.11, 21.77], [-13.34, 2.75, 23.12], [-11.68, 2.99, 23.15], [-0.1, 4.24, 23.25], [-11.15, 4.63, 23.25], [-8.17, 3.74, 42.99], [-9.98, 3.33, 42.13], [-6.46, 3.51, 41.99], [-11.88, 2.22, 42.11], [-9.25, 1.5, 41.84], [-11.79, 4.67, 42.03], [-6.84, 2.22, 40.45], [-9.47, 4.0, 40.38], [-6.9, 4.71, 40.36], [-12.11, 0.97, 40.39], [-8.57, 1.0, 40.05], [-10.47, 1.6, 39.44], [-11.84, 4.11, 39.18], [-6.69, 3.46, 38.51], [-10.14, 3.44, 38.35], [-8.36, 2.2, 38.25], [-12.76, 1.61, 38.2], [-8.47, 4.71, 38.18], [-10.45, 2.22, 36.69], [-13.19, 4.09, 36.67], [-10.57, 4.68, 36.6], [-8.8, 0.96, 36.48], [-12.2, 0.99, 36.34], [-7.07, 1.65, 35.75], [-8.49, 4.13, 35.37], [-10.37, 3.47, 34.78], [-6.76, 3.45, 34.63], [-12.0, 2.2, 34.52], [-9.38, 1.61, 34.45], [-12.11, 4.71, 34.43], [-7.09, 2.22, 32.94], [-9.82, 4.09, 32.91], [-7.2, 4.68, 32.84], [-12.45, 0.96, 32.73], [-8.84, 0.99, 32.58], [-10.71, 1.65, 32.0], [-12.13, 4.13, 31.61], [-7.0, 3.47, 31.02], [-10.4, 3.45, 30.88], [-8.64, 2.2, 30.76], [-13.02, 1.61, 30.7], [-8.75, 4.71, 30.67], [-10.65, 2.26, 29.12], [-6.43, 4.07, 29.15], [-10.9, 4.72, 29.16], [-9.04, 0.99, 29.08], [-12.53, 1.0, 28.81], [-7.35, 1.66, 28.31], [-8.76, 4.24, 28.06], [-10.62, 3.64, 27.3], [-7.16, 3.44, 27.12], [-12.05, 2.16, 27.06], [-9.07, 2.43, 26.53], [-12.47, 4.66, 27.02], [-6.91, 2.4, 24.77], [-10.33, 0.1, 25.87], [-7.64, 0.0, 25.71], [-12.3, 0.77, 25.22], [-9.03, 1.39, 24.92], [-11.03, 2.26, 24.53], [-1.16, 3.74, 42.99], [-2.98, 3.33, 42.13], [-13.47, 3.51, 41.99], [-4.87, 2.22, 42.11], [-2.24, 1.5, 41.84], [-4.78, 4.67, 42.03], [-13.85, 2.22, 40.45], [-2.47, 4.0, 40.38], [-13.91, 4.71, 40.36], [-5.1, 0.97, 40.39], [-1.56, 1.0, 40.05], [-3.46, 1.6, 39.44], [-4.83, 4.11, 39.18], [-13.7, 3.46, 38.51], [-3.13, 3.44, 38.35], [-1.35, 2.2, 38.25], [-5.75, 1.61, 38.2], [-1.46, 4.71, 38.18], [-3.45, 2.22, 36.69], [-6.18, 4.09, 36.67], [-3.56, 4.68, 36.6], [-1.79, 0.96, 36.48], [-5.19, 0.99, 36.34], [-0.06, 1.65, 35.75], [-1.48, 4.13, 35.37], [-3.36, 3.47, 34.78], [-13.77, 3.45, 34.63], [-4.99, 2.2, 34.52], [-2.37, 1.61, 34.45], [-5.1, 4.71, 34.43], [-0.08, 2.22, 32.94], [-2.81, 4.09, 32.91], [-0.19, 4.68, 32.84], [-5.44, 0.96, 32.73], [-1.83, 0.99, 32.58], [-3.71, 1.65, 32.0], [-5.13, 4.13, 31.61], [-14.01, 3.47, 31.02], [-3.4, 3.45, 30.88], [-1.63, 2.2, 30.76], [-6.02, 1.61, 30.7], [-1.74, 4.71, 30.67], [-3.72, 2.17, 29.17], [-13.73, 4.27, 29.15], [-3.73, 4.59, 28.99], [-1.98, 0.9, 28.9], [-5.46, 0.93, 28.79], [-0.34, 1.86, 28.34], [-1.79, 4.28, 27.08], [-3.67, 3.3, 27.29], [-13.99, 3.28, 26.85], [-5.34, 2.11, 26.95], [-2.67, 1.59, 27.02], [-5.39, 4.59, 26.92], [-0.05, 1.68, 25.72], [-2.15, 2.44, 24.65], [-13.89, 4.41, 24.92], [-5.74, 0.71, 25.18], [-1.83, 0.56, 25.12], [-3.92, 0.07, 24.75]], "largest_force_eV_per_A": 0.074}, "notes_on_the_results": {"warnings": ["In the slab of ZrO₂, the elements' potentials have shifted from the bulk's by amounts that differ by 0.36 eV, and their mean places its edges.", "The joined cell has rearranged, moving an atom of O in ZrO₂ by 2.0 Å, and another search could end elsewhere.", "The crystals have begun to react or mix, and the values include that. These atoms have lost at least half of their shortest bonds to their own crystal, and are bonded to the other: 1 O of ZrO₂ (from Zr to Si)."]}, "run_times": ["structure search with the learned potential PET-MAD and D3 (264 atoms): 1,476 s on 16 vCPUs (Intel Xeon).", "r²SCAN+rVV10 potentials and edges of a bulk crystal in our DFT code, 2 runs (12 to 16 atoms): 6 to 8 s each on 16 vCPUs (AMD EPYC, Intel Xeon).", "HSE06 band edges of a bulk crystal in our DFT code, 2 runs (12 to 16 atoms): 7 to 8 s each on 16 vCPUs (AMD EPYC).", "r²SCAN+rVV10 relaxation of a slab in our DFT code, 7 runs (120 to 264 atoms): 75 to 1,508 s each on 16 vCPUs (AMD EPYC, Intel Xeon).", "r²SCAN+rVV10 single point of a slab in our DFT code, 7 runs (120 to 264 atoms): 73 to 322 s each on 16 vCPUs (Intel Xeon)."]}